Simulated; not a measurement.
{"capacitor": "A film of wurtzite Al₀.₆₇Sc₀.₃₃N (0001), 8 cation planes thick, at the polar bulk's lattice, between Al(111) electrodes", "model": "It's a periodic stack at 0 K, which starts as one domain with abrupt, coherent interfaces, though the search may move their outermost anions. One slab of the electrode joins the film's top to the next image's bottom, which shorts the capacitor. The cell's area is 27.6 Å², each plane has 3 of the film's cations, and the electrodes are strained onto it. The alloy is one ordered arrangement, with the same composition in every layer, and its rarer cations in zigzag chains of neighbours across the film, so its gap can differ from a random alloy's. Unless a change is named, the film starts stoichiometric, in whole bilayers. Polarisation is counted from the flat, layered form's, so it points to the metal-polar face.", "method": "Plane-wave PAW DFT in VASP 6.6.1 at 520 eV, with 6 irreducible k-points, Gaussian smearing of 0.15 eV and no spin. For each face the learned potential PET-MAD proposed structures, from a basin-hopping search of the registry and the outermost atoms' places, at one orientation of the electrode. Where it found several low ones, they were ranked by three DFT steps each, in a film of 6 cation planes whose middle was held as in the bulk. The whole stack's atoms and its third cell vector were then relaxed in r²SCAN+rVV10, with PET-MAD proposing the steps. Every other method is a single point on that structure. A barrier is the distance from the Fermi level to the film's band edge, extrapolated to its outermost cations along the straight line of the electrostatic potential at its middle's atoms, whose slope is the field. In a polar (001) fluorite that line is fitted with a tail from each face, which falls to 31% a plane, so its field is the one that the middle would have without the faces' distortions. r²SCAN+rVV10's edges are those of a crystal that repeats the film's middle, on a Γ-centred mesh and without spin–orbit coupling. Each other method's edges are those, moved by its difference from r²SCAN+rVV10 in the bulk. r²SCAN+rVV10, PBEsol, LDA and RPBE, whose gaps are too small, are each self-consistent in the whole stack, as is TASK, whose gap is wider. The values with HSE06's edges keep r²SCAN+rVV10's potential and Fermi level in the stack. Here HSE06 is also self-consistent in the whole stack, electrode included, on a coarser mesh of 2 irreducible k-points. Its difference from r²SCAN+rVV10 on that mesh is added to r²SCAN+rVV10's values on the usual one. A hybrid isn't reliable in metals, so neither HSE06 value is a reference for the other. As a second code, Quantum ESPRESSO 7.5 repeats PBEsol on the same structure and k-points, with PseudoDojo's norm-conserving pseudopotentials at 84 Ry.", "known_errors": "These ideal interfaces miss our marks against measured ones, which are rough, oxidised and full of defects. Our 52 barriers with HSE06's edges are a mean of 0.6 eV (28%) off, counting three that we couldn't calculate as wholly wrong, and their changes between electrodes 0.47 eV (94%), with 71% of signs right. In GaN the Fermi level always came out too near the valence band, by up to 1.2 eV. In our own tests, HSE06 in the whole stack differed from its edges alone by a mean of 0.15 eV, and by up to 0.7 (25%). An electrode twice as thick moved two stacks' barriers by up to 0.07 eV (3%), and Quantum ESPRESSO matched VASP's PBEsol barriers to a mean of 0.01 eV (under 1%). Faces of nearly the same energy can have very different barriers, and the search can miss a lower one. Between HfO₂, Hf₀.₅Zr₀.₅O₂ and ZrO₂ on one electrode, beyond the usual shift between those films, 30% of the barriers differed by over 0.25 eV (14% of their mean), and the worst by 2.5 eV, which can reverse the change on switching. So such a difference may come from the face that was found, and not from the film or electrode.", "numerical_checks": "The relaxation took 6 DFT points, and left a largest force of 0.013 eV/Å. A single point with spin ended with no moment over 0.05 µB. A finer k-mesh moves PBEsol's barriers by up to 0.030 eV (1.1% of its gap), and the voltage across the film from 0.132 to 0.145 V (by 10%).", "the_film's_bulk": {"lattice": "stress-free", "atoms_in_its_cell": 12, "that_cell's_r²SCAN+rVV10_edges_A": [5.636, 5.657, 4.96], "angles_deg": [90.0, 90.0, 119.9], "gaps_eV": {"r²SCAN+rVV10": 3.28, "PBEsol": 2.8, "LDA": 2.75, "RPBE": 2.94, "TASK": 3.93, "HSE06": 4.2}, "the_polar_phase's_r²SCAN+rVV10_polarisation_across_the_film_uC_per_cm2": 106.3, "its_PBEsol_optical_permittivity": 5.7}, "the_electrodes": {"crystal": "fcc Al", "face": "Al(111)", "r²SCAN+rVV10_bulk_a_b_c_A": [3.984, 3.984, 3.984], "principal_strains_to_fit_the_film_percent": [0.5, 0.0], "atomic_planes": 5, "atoms_in_its_first_plane": {"Al": 4}}, "outcome_polarised_upwards": "It stays polar, with 101% of the bulk's polarisation across its middle.", "barriers_at_the_bottom_and_top_eV": {"HSE06's edges on r²SCAN+rVV10's line-up": {"for_electrons": [1.31, 1.47], "for_holes": [2.95, 2.79]}, "r²SCAN+rVV10": {"for_electrons": [0.97, 1.14], "for_holes": [2.38, 2.22]}, "PBEsol": {"for_electrons": [0.74, 0.87], "for_holes": [2.13, 2.0]}, "LDA": {"for_electrons": [0.69, 0.81], "for_holes": [2.13, 2.01]}, "RPBE": {"for_electrons": [0.85, 0.99], "for_holes": [2.16, 2.02]}, "TASK": {"for_electrons": [1.29, 1.49], "for_holes": [2.71, 2.51]}, "HSE06 in the whole stack": {"for_electrons": [1.32, 1.48], "for_holes": [2.94, 2.78]}, "PBEsol in Quantum ESPRESSO": {"for_electrons": [0.75, 0.88], "for_holes": [2.12, 1.99]}}, "upward_field_in_the_film_MV_per_cm": {"r²SCAN+rVV10": 0.9, "PBEsol": 0.8, "LDA": 0.7, "RPBE": 0.8, "TASK": 1.2, "HSE06 in the whole stack": 0.9, "PBEsol in Quantum ESPRESSO": 0.8}, "barriers_on_the_coarser_mesh_eV": {"r²SCAN+rVV10": {"for_electrons": [0.95, 1.04], "for_holes": [2.4, 2.32]}, "HSE06": {"for_electrons": [1.3, 1.38], "for_holes": [2.97, 2.88]}}, "notes_on_the_results": {"doubts": ["In this stack, the bottom electrode's plane 1, counted from the film, rearranged, with atoms 0.4 Å (rms) from its crystal's sites."]}, "run_times": ["search for an interface's structure with the learned potential PET-MAD, 2 runs (44 atoms): 204 to 251 s each on 32 vCPUs (AMD EPYC, Intel Xeon).", "first relaxation of a capacitor with the learned potential PET-MAD, 6 runs (56 to 68 atoms): 14 to 21 s each on 8 vCPUs (AMD EPYC, Intel Xeon).", "PBEsol single points of a capacitor, and of a crystal that repeats its film's middle, in Quantum ESPRESSO (68 atoms): 468 s on 32 vCPUs (AMD EPYC)."]}